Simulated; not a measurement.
{"material": "P2₁/c As₂Se₃(010) on P4/nmm ThOTe(001)", "family": "junctions of semiconductors and insulators", "design": {"substrate": "ThOTe", "film": "As2Se3", "fit": 1}, "method": "One abrupt interface between two stoichiometric slabs in vacuum, at 0 K, with the film strained to the substrate. Indices are on the axes of each space group's standard setting. Each crystal was relaxed beforehand in r²SCAN+rVV10 in VASP. The learned potential PET-MAD ranked its faces and endings, and with D3 chose the arrangement, and but for magnetic metals and some other magnets set the film's thinning and inner displacements and each slab's far face, which DFT holds as they are. r²SCAN+rVV10 in our DFT code (PAW, 480 eV, dipole correction) relaxed up to 6 Å on each side of the interface, and the same atoms of each slab alone, for up to three pairs of endings. The values are those of the pair with the highest work of separation less the cost of its two cuts, which is the potential's less what the bare slabs gain in DFT. Band edges are those of the unstrained bulk crystals in HSE06, plus any spin–orbit shift from r²SCAN in VASP, lined up by the atoms' potentials in each slab's middle, and followed to the interface along any field there.", "check_against_measurements": {"summary": "The valence offsets were compared with published measurements on 103 pairs, whatever face was measured, and the conduction offsets on 40, many of them derived from measured gaps. They were 0.91 and 0.93 eV off (root mean square). Half of the valence offsets were within 0.38 eV, but 19 missed by over 1 eV, and the worst by 3.9 eV. Sorted afterwards, those with a face that is said to be made neutral by a partly filled plane, or with a warning of a field, did no better than predicting no change, and those with a gap of over 6 eV were about 1.2 eV off. The work and the dipole are unchecked. About a fifth of the library was added after this comparison: most of its magnets, ordered alloys and semimetals, every crystal of over 24 atoms, and those with Pr, Nd or a noble gas.", "properties": {"valence offset": {"bar": "missed, with a mean error in a change of 0.92 eV, against a bar of 0.35 and 1.76 for predicting no change", "least_change_taken_as_resolved": "0.95 eV"}, "conduction offset": {"bar": "missed, with a mean error in a change of 0.70 eV, against a bar of 0.35 and 1.42 for predicting no change", "least_change_taken_as_resolved": "0.95 eV"}}}, "warnings": ["Nothing tests how far the two crystals would react in time, or whether this interface could be grown. Other faces, endings or oxygen contents can give very different values."], "substrate": {"formula": "ThOTe", "space_group": "P4/nmm", "lattice_lengths_A": [4.131, 4.131, 7.666], "face": "(001)", "cells_in_the_ending": 1, "outer_planes_before_relaxing": "Te, Th at 1.5 Å, O₂ at 2.8 Å", "on_the_relaxed_bare_face": "each element's outermost atom lies at a depth of 0.0 Å for Te, 1.6 Å for Th and 2.9 Å for O", "hse06_gap_eV": 0.54, "r2scan_rvv10_gap_without_spin_orbit_coupling_eV": 0.61, "spin_orbit_coupling_included": true, "bare_ionisation_energy_eV": 5.44, "bare_electron_affinity_eV": 4.9}, "film": {"formula": "As2Se3", "space_group": "P2_1/c", "lattice_lengths_A": [4.306, 9.982, 12.828], "face": "(010)", "cells_in_the_ending": 1, "outer_planes_before_relaxing": "Se₂, As₂Se at 1.0 Å, As₂Se at 2.2 Å, Se₂ at 3.0 Å", "on_the_relaxed_bare_face": "each element's outermost atom lies at a depth of 0.0 Å for Se and 0.9 Å for As", "note": "The lattice lengths are the unstrained crystal's, and the bare levels the strained film's.", "hse06_gap_eV": 1.96, "r2scan_rvv10_gap_without_spin_orbit_coupling_eV": 1.47, "spin_orbit_coupling_included": true, "bare_ionisation_energy_eV": 5.65, "bare_electron_affinity_eV": 3.69}, "fit": "1 cell of As₂Se₃(010) on 3 of ThOTe(001), with [100] along [100], in 51.2 Å² and 104 atoms; the film is strained by +2.3% and −4.1% in the plane and +0.3% along its normal", "values": {"valence_offset_eV": -0.22, "conduction_offset_eV": 1.2, "work_of_separation_J_per_m2": 0.31, "shortest_distance_across_A": 3.59, "interface_dipole_eV": -0.01, "alignment": "straddling (type I), with the lower conduction edge in ThOTe and the higher valence edge in ThOTe"}, "standard_errors": {}, "definitions": {"valence_offset_eV": "The film's valence edge less the substrate's.", "conduction_offset_eV": "The film's conduction edge less the substrate's.", "work_of_separation_J_per_m2": "The energy to part the interface into two relaxed slabs, with the film still strained.", "shortest_distance_across_A": "The shortest distance between an atom of the substrate and one of the film.", "interface_dipole_eV": "How far joining raises the film's levels against the substrate's, from where a common vacuum level puts them."}, "search": ["the learned potential PET-MAD, with D3's dispersion, relaxed 32 placings, and has a work of separation of 0.32 J/m² for this one", "ThOTe ends, before relaxing and in one cell of its face, in Te, Th at 1.5 Å, O₂ at 2.8 Å", "As₂Se₃ ends, before relaxing and in one cell of its face, in Se₂, As₂Se at 1.0 Å, As₂Se at 2.2 Å, Se₂ at 3.0 Å"], "other_endings": [], "bonding": "shortest distance across 3.59 Å (As–Te, the film's atom first); contacts within 1.17 times their covalent radii and 0.7 Å of both atoms' shortest: none", "structure": {"cell_A": [[4.131, 0.0, 0.0], [0.0, 12.392, 0.0], [0.0, 0.0, 60.48]], "symbols": "Te Th O O Th Te Te Th O O Th Te Te Th O O Th Te Te Th O O Th Te Te Th O O Th Te Te Th O O Th Te Te Th O O Th Te Te Th O O Th Te Te Th O O Th Te Se Se As As Se Se As As Se Se Se Se As As Se Se As As Se Se Se Se As As Se Se As As Se Se Se Se As As Se Se As As Se Se Se Se As As Se Se As As Se Se", "substrate_atoms": 54, "positions_from_the_learned_potential_A": [[2.06, 0.0, 6.86], [4.13, 2.06, 8.41], [4.13, 12.39, 9.65], [2.06, 2.07, 9.65], [2.06, 0.0, 10.92], [0.0, 2.07, 12.39], [2.07, 0.0, 14.52], [0.0, 2.07, 16.01], [0.0, 0.0, 17.29], [2.07, 2.07, 17.29], [2.07, 0.0, 18.57], [0.0, 2.07, 20.06], [2.07, 0.0, 22.18], [4.13, 2.08, 23.65], [4.13, 12.39, 24.9], [2.06, 2.08, 24.92], [2.06, 12.39, 26.12], [4.12, 2.03, 27.69], [2.06, 4.13, 6.86], [4.13, 6.2, 8.41], [4.13, 4.13, 9.65], [2.06, 6.2, 9.65], [2.06, 4.13, 10.92], [0.0, 6.2, 12.39], [2.07, 4.13, 14.52], [0.0, 6.2, 16.01], [0.0, 4.13, 17.29], [2.07, 6.2, 17.29], [2.07, 4.13, 18.57], [0.0, 6.2, 20.06], [2.07, 4.13, 22.18], [4.13, 6.19, 23.67], [0.0, 4.14, 24.93], [2.07, 6.19, 24.93], [2.07, 4.14, 26.18], [0.01, 6.2, 27.74], [2.06, 8.26, 6.86], [4.13, 10.33, 8.41], [4.13, 8.26, 9.65], [2.06, 10.33, 9.65], [2.06, 8.26, 10.92], [0.0, 10.33, 12.39], [2.07, 8.26, 14.52], [0.0, 10.33, 16.01], [0.0, 8.26, 17.29], [2.07, 10.33, 17.29], [2.07, 8.26, 18.57], [0.0, 10.33, 20.06], [2.07, 8.26, 22.18], [4.13, 10.31, 23.64], [0.0, 8.26, 24.94], [2.06, 10.31, 24.92], [2.07, 8.26, 26.18], [4.13, 10.36, 27.71], [0.18, 9.62, 53.62], [0.22, 2.8, 53.47], [1.71, 7.93, 52.74], [1.74, 4.5, 52.6], [2.39, 0.04, 52.59], [0.31, 6.23, 51.6], [3.81, 10.71, 51.54], [3.77, 1.7, 51.43], [2.28, 9.01, 50.69], [2.27, 3.42, 50.51], [1.99, 12.18, 48.65], [1.99, 6.61, 48.36], [0.49, 1.52, 47.75], [0.45, 4.92, 47.53], [3.93, 9.37, 47.54], [1.86, 3.16, 46.53], [2.52, 11.12, 46.53], [2.56, 7.73, 46.32], [4.06, 0.41, 45.7], [4.06, 5.99, 45.43], [0.11, 9.67, 43.64], [0.11, 2.86, 43.35], [1.61, 7.94, 42.74], [1.65, 4.55, 42.53], [2.3, 0.1, 42.54], [0.24, 6.3, 41.52], [3.72, 10.74, 41.53], [3.67, 1.74, 41.31], [2.18, 9.06, 40.7], [2.17, 3.47, 40.42], [1.99, 12.18, 38.63], [1.99, 6.61, 38.35], [0.49, 1.52, 37.74], [0.45, 4.92, 37.52], [3.93, 9.37, 37.53], [1.86, 3.16, 36.51], [2.52, 11.12, 36.52], [2.56, 7.73, 36.3], [4.06, 0.41, 35.69], [4.06, 5.99, 35.41], [0.22, 9.7, 33.51], [0.23, 2.81, 33.37], [1.72, 7.94, 32.68], [1.76, 4.54, 32.59], [2.4, 0.07, 32.33], [0.33, 6.27, 31.57], [3.84, 10.71, 31.37], [3.83, 1.79, 31.27], [2.3, 8.96, 30.59], [2.28, 3.53, 30.47]], "relaxed_positions_A": [[2.06, 0.0, 6.86], [4.13, 2.06, 8.41], [4.13, 12.39, 9.65], [2.06, 2.07, 9.65], [2.06, 0.0, 10.92], [0.0, 2.07, 12.39], [2.07, 0.0, 14.52], [0.0, 2.07, 16.01], [0.0, 0.0, 17.29], [2.07, 2.07, 17.29], [2.07, 0.0, 18.57], [0.0, 2.07, 20.06], [2.07, 0.0, 22.18], [4.13, 2.07, 23.66], [4.13, 12.39, 24.92], [2.06, 2.07, 24.93], [2.06, 12.39, 26.18], [4.13, 2.04, 27.75], [2.06, 4.13, 6.86], [4.13, 6.2, 8.41], [4.13, 4.13, 9.65], [2.06, 6.2, 9.65], [2.06, 4.13, 10.92], [0.0, 6.2, 12.39], [2.07, 4.13, 14.52], [0.0, 6.2, 16.01], [0.0, 4.13, 17.29], [2.07, 6.2, 17.29], [2.07, 4.13, 18.57], [0.0, 6.2, 20.06], [2.07, 4.13, 22.18], [4.13, 6.2, 23.68], [-0.0, 4.13, 24.95], [2.06, 6.2, 24.94], [2.06, 4.14, 26.22], [0.0, 6.2, 27.79], [2.06, 8.26, 6.86], [4.13, 10.33, 8.41], [4.13, 8.26, 9.65], [2.06, 10.33, 9.65], [2.06, 8.26, 10.92], [0.0, 10.33, 12.39], [2.07, 8.26, 14.52], [0.0, 10.33, 16.01], [0.0, 8.26, 17.29], [2.07, 10.33, 17.29], [2.07, 8.26, 18.57], [0.0, 10.33, 20.06], [2.07, 8.26, 22.18], [4.13, 10.32, 23.66], [-0.0, 8.27, 24.95], [2.06, 10.32, 24.94], [2.06, 8.26, 26.22], [4.13, 10.35, 27.78], [0.27, 9.56, 53.63], [0.3, 2.73, 53.47], [1.79, 7.86, 52.74], [1.82, 4.43, 52.61], [2.48, -0.03, 52.6], [0.4, 6.16, 51.6], [3.89, 10.64, 51.55], [3.86, 1.63, 51.43], [2.36, 8.94, 50.69], [2.35, 3.36, 50.52], [2.08, 12.12, 48.65], [2.08, 6.54, 48.37], [0.57, 1.45, 47.76], [0.54, 4.85, 47.54], [4.01, 9.3, 47.55], [1.95, 3.09, 46.54], [2.6, 11.05, 46.54], [2.64, 7.66, 46.32], [4.14, 0.34, 45.71], [4.14, 5.92, 45.43], [0.19, 9.6, 43.65], [0.2, 2.8, 43.36], [1.69, 7.87, 42.75], [1.74, 4.48, 42.53], [2.39, 0.03, 42.55], [0.32, 6.23, 41.52], [3.8, 10.67, 41.54], [3.76, 1.67, 41.32], [2.26, 8.99, 40.71], [2.26, 3.4, 40.43], [2.08, 12.12, 38.64], [2.08, 6.54, 38.35], [0.57, 1.45, 37.74], [0.54, 4.85, 37.53], [4.01, 9.3, 37.53], [1.95, 3.09, 36.52], [2.6, 11.05, 36.52], [2.64, 7.66, 36.31], [4.14, 0.34, 35.69], [4.14, 5.92, 35.42], [0.26, 9.73, 33.6], [0.23, 2.82, 33.43], [1.75, 7.95, 32.81], [1.77, 4.55, 32.69], [2.43, 0.08, 32.42], [0.37, 6.29, 31.66], [3.86, 10.72, 31.46], [3.84, 1.82, 31.32], [2.33, 8.95, 30.7], [2.3, 3.57, 30.55]], "largest_force_eV_per_A": 0.044}, "run_times": ["structure search with the learned potential PET-MAD and D3 (104 atoms): 199 s on 16 vCPUs (AMD EPYC).", "r²SCAN+rVV10 potentials and edges of a bulk crystal in our DFT code, 2 runs (6 to 20 atoms): 5 to 7 s each on 16 vCPUs (AMD EPYC).", "HSE06 band edges of a bulk crystal in our DFT code, 2 runs (6 to 20 atoms): 14 to 35 s each on 16 vCPUs (AMD EPYC).", "r²SCAN+rVV10 relaxation of a slab in our DFT code, 3 runs (50 to 104 atoms): 56 to 713 s each on 16 vCPUs (AMD EPYC, Intel Xeon).", "r²SCAN+rVV10 single point of a slab in our DFT code, 3 runs (50 to 104 atoms): 32 to 172 s each on 16 vCPUs (AMD EPYC, Intel Xeon)."]}